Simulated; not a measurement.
{"material": "amorphous Ge₂₄As₅S₃₅.₅Te₃₅.₅", "family": "chalcogenide glasses", "design": {"Ge": 24, "As": 5, "Sb": 0, "Si": 0, "Ga": 0, "chalcogens": {"Te": 50, "S": 50}}, "nominal_atomic_percent": {"Ge": 24, "As": 5, "S": 35.5, "Te": 35.5}, "method": "One small cell of this glass, which a learned potential quenched from the melt. r²SCAN-D3 in the DFT code relaxed the atoms without spin, in a cell whose volume the potential had set, and HSE06 was run on the result. A gap lies between a cell's highest filled and lowest empty levels at Γ. The gap without tail states leaves about four orbitals per hundred atoms out of each band. The formation energy is from the elements' crystals, with no correction. The quench is many orders of magnitude faster than any real melt's, and the glass has no hydrogen or pores, so a deposited film may be denser or lighter. This composition may crystallise or unmix when it is really melted. In tests r²SCAN-D3 lowered the potential's resting cells by 20 to 75 meV/atom, so the potential's structures are approximate.", "check_against_measurements": "None of these values has been checked against measurements.", "atoms_in_the_cell": {"As": 4, "Ge": 19, "S": 28, "Te": 28}, "shows_crystalline_order": false, "formation_energy_ev_per_atom": -0.11, "r2scan_gap_ev": 1.089, "r2scan_gap_without_tail_states_ev": 1.534, "hse06_gap_ev": 1.532, "hse06_gap_without_tail_states_ev": 2.017, "relaxation": {"converged": true, "steps": 28, "energy_change_ev": -2.662, "largest_force_left_ev_per_angstrom": 0.048}, "structure_from_the_learned_potential": {"cubic_cell_side_angstrom": 13.59, "positions_angstrom": {"As": [[1.798, 2.425, 10.998], [9.658, 0.129, 1.34], [10.312, 8.657, 5.113], [8.363, 8.72, 11.026]], "Ge": [[8.815, 3.613, 5.31], [10.929, 7.962, 8.837], [12.034, 4.791, 9.21], [6.654, 13.359, 2.025], [3.291, 1.114, 3.998], [0.423, 0.036, 2.413], [11.438, 11.422, 2.997], [1.582, 5.902, 9.92], [3.749, 8.686, 8.515], [4.479, 0.021, 11.021], [6.817, 6.765, 5.436], [0.229, 10.591, 0.66], [3.539, 11.889, 0.311], [4.215, 5.309, 7.166], [9.066, 5.659, 2.223], [12.162, 10.541, 11.001], [5.606, 2.615, 6.189], [7.139, 7.206, 13.373], [11.015, 2.342, 7.58]], "S": [[12.556, 9.351, 12.849], [4.298, 0.785, 5.97], [10.2, 10.873, 4.778], [2.314, 9.89, 0.484], [4.282, 11.496, 11.683], [12.693, 9.291, 9.195], [8.055, 5.237, 0.26], [13.018, 2.917, 8.453], [8.346, 3.74, 3.138], [10.076, 7.212, 10.764], [8.468, 13.556, 3.303], [10.175, 11.503, 1.158], [11.929, 6.361, 7.609], [13.178, 5.589, 10.951], [10.987, 3.132, 5.469], [5.314, 7.098, 7.978], [0.085, 12.817, 0.321], [8.575, 8.902, 13.317], [2.995, 4.317, 10.641], [13.132, 10.009, 2.729], [2.23, 12.774, 3.468], [6.597, 7.229, 11.222], [12.157, 13.447, 3.644], [8.421, 5.466, 6.471], [7.71, 1.854, 6.15], [1.806, 2.774, 4.223], [7.731, 0.078, 0.079], [5.198, 3.56, 8.178]], "Te": [[2.804, 0.8, 9.174], [12.836, 6.029, 4.029], [3.599, 1.664, 12.861], [1.692, 6.842, 3.024], [5.585, 11.033, 1.932], [5.123, 1.877, 2.297], [4.955, 4.748, 4.657], [2.621, 8.132, 10.781], [3.834, 9.1, 4.713], [5.144, 7.612, 1.373], [0.755, 2.587, 2.07], [8.438, 2.052, 11.391], [5.239, 10.845, 8.568], [5.86, 10.647, 5.895], [0.189, 12.614, 10.661], [10.942, 0.578, 11.493], [11.581, 5.815, 1.586], [1.492, 5.974, 0.394], [10.607, 13.376, 7.545], [4.164, 5.197, 0.436], [6.832, 0.237, 9.89], [1.636, 5.579, 7.293], [9.503, 3.828, 9.262], [9.82, 11.687, 10.881], [13.246, 12.745, 7.91], [8.338, 7.999, 3.313], [1.921, 9.146, 6.687], [9.034, 9.016, 7.415]]}}, "structure_relaxed_by_dft": {"cubic_cell_side_angstrom": 13.59, "positions_angstrom": {"As": [[2.532, 2.791, 11.611], [9.692, 0.127, 1.377], [10.594, 8.688, 5.181], [7.942, 8.336, 10.732]], "Ge": [[8.527, 3.824, 5.394], [10.839, 8.008, 8.767], [12.145, 4.861, 9.171], [6.746, 13.203, 2.113], [3.292, 0.986, 4.09], [0.482, 13.571, 2.412], [11.478, 11.45, 2.998], [1.732, 6.044, 10.036], [3.475, 8.77, 8.304], [4.562, 13.581, 10.754], [6.741, 7.038, 5.682], [0.297, 10.533, 0.619], [3.489, 12.063, 0.386], [4.245, 5.257, 7.519], [9.299, 5.661, 2.408], [12.147, 10.635, 10.952], [5.427, 2.675, 6.338], [7.21, 7.155, 13.403], [10.802, 2.51, 7.751]], "S": [[12.621, 9.367, 12.788], [4.053, 0.889, 6.192], [10.375, 10.905, 4.877], [2.405, 9.921, 0.531], [4.366, 11.622, 11.762], [12.589, 9.279, 9.203], [8.645, 5.512, 0.258], [12.958, 3.016, 8.159], [7.915, 4.1, 3.266], [10.033, 7.361, 10.736], [8.545, 13.588, 3.374], [10.241, 11.49, 1.17], [11.935, 6.453, 7.574], [13.352, 5.502, 10.949], [10.67, 3.333, 5.622], [5.193, 7.21, 8.053], [0.141, 12.753, 0.343], [8.12, 9.112, 12.858], [3.382, 4.829, 10.953], [13.179, 10.061, 2.732], [2.132, 12.682, 3.676], [6.566, 6.621, 11.333], [12.17, 13.511, 3.585], [8.208, 5.582, 6.691], [7.482, 1.933, 5.999], [1.84, 2.706, 4.055], [7.766, 0.064, 0.178], [5.284, 3.498, 8.415]], "Te": [[2.528, 1.2, 9.536], [13.125, 5.575, 4.071], [5.019, 2.081, 12.238], [1.157, 7.155, 2.465], [5.604, 10.886, 1.926], [5.048, 1.592, 2.323], [4.751, 4.861, 4.996], [2.497, 8.459, 10.664], [3.522, 8.892, 4.539], [5.452, 7.541, 1.641], [1.103, 2.405, 1.787], [7.936, 1.636, 10.589], [5.118, 10.736, 8.112], [5.327, 10.896, 5.224], [0.168, 12.632, 10.423], [10.423, 0.497, 11.289], [11.609, 4.512, 2.108], [2.122, 5.654, 0.405], [10.448, 13.533, 7.526], [4.603, 4.884, 1.316], [6.623, 13.378, 9.103], [1.709, 5.342, 7.545], [9.791, 3.974, 9.74], [9.67, 11.435, 10.959], [13.042, 12.825, 7.74], [8.763, 8.049, 3.348], [1.657, 9.188, 6.471], [8.952, 9.053, 7.262]]}}, "run_times": ["a learned potential's quench at 0.5 K/ps in LAMMPS, 4 melts to a run, 4 runs (400 atoms): 5,001 to 7,252 s each on 4 vCPUs (AMD EPYC, Intel Xeon).", "a learned potential's quench of 6 small cells in LAMMPS (79 atoms): 186 s on 4 vCPUs (Intel Xeon).", "r²SCAN-D3 relaxation, 6 runs (79 atoms): 126 to 918 s each on 16 vCPUs (AMD EPYC, Intel Xeon).", "r²SCAN-D3 single point, 6 runs (79 atoms): 11 to 25 s each on 16 vCPUs (AMD EPYC, Intel Xeon).", "HSE06 single point, 6 runs (79 atoms): 24 to 86 s each on 16 vCPUs (AMD EPYC, Intel Xeon)."]}